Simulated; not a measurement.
{"formula": "Zr10Si7", "space_group": "P-31m", "property": "plasma frequency and Fermi velocity", "method": {"name": "r²SCAN", "program": "The DFT code and BoltzTraP2 26.3.1", "known_error": "In our tests on 28 metals, its plasma frequencies missed the measured ones by 13% in the median and were mostly too high, most of all in the magnets Fe and FeSn, at 1.7 and 2.6 times the measured."}, "notes": ["BoltzTraP2 interpolated the bands from 1372 irreducible k-points. The sums over the Fermi surface are at 300 K, without spin–orbit coupling. The plasma frequency is Drude's, unscreened. All electrons are taken to have one mean free path λ, which isn't calculated. Correlations that make electrons heavier are left out."], "structure": {"cell": {"a": 8.102, "c": 5.665}, "sites": [["Zr", "2c", "1/3", "2/3", 0], ["Zr", "2d", "1/3", "2/3", 0.5], ["Zr", "6k", 0.2639, 0, 0.2581], ["Si", "1a", 0, 0, 0], ["Si", "6k", 0.3893, 0, 0.7533]], "relaxed_in": "r²SCAN", "starting_structure": "a guess, made by putting other elements into another crystal's structure, and relaxing or resizing it with learned potentials"}, "values": {"plasma_frequency_eV": 2.47, "rms_fermi_velocity_1e5_m_per_s": 3.22, "resistivity_times_mean_free_path_1e-16_ohm_m2": 27.6, "lowest_plasma_frequency_eV": 1.78, "highest_plasma_frequency_eV": 3.45, "resistivity_times_mean_free_path_along_best_axis_1e-16_ohm_m2": 15.3, "resistivity_times_mean_free_path_along_worst_axis_1e-16_ohm_m2": 46.2}, "ground_state": {"method": "r²SCAN", "program": "dft", "energy_above_hull_meV_per_atom": 77, "magnetic_order": "none"}, "notes_on_the_results": {"notes": ["The plasma frequency is 1.78 eV in the ab plane and 3.45 along c, with a root mean square of 2.47. On their own k-mesh, these sums have 0.43 states per eV and atom at the Fermi level.", "The resistivity times λ is 46.2 × 10⁻¹⁶ Ω m² in the ab plane and 15.3 along c, with a harmonic mean of 27.6."]}, "run_times": {"this_property": ["r²SCAN single point with band energies, 10 runs (17 atoms, 175 k-points): from 10 s (bands at 44 k-points) to 47 s (bands at 686 k-points) on 16 vCPUs (AMD EPYC), summing to 4.2 min.", "BoltzTraP2, band interpolation and Boltzmann transport, 5 runs (17 atoms, 9 bands): from 3 s (44 irreducible k-points) to 14 s (1,372 irreducible k-points) on 4 vCPUs, summing to 27 s.", "Together these used 68 vCPU-minutes."]}}